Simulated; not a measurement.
{"formula": "KY(CN2)2", "space_group": "Pbcn", "property": "Bader charges", "method": {"name": "r²SCAN, with Bader's analysis of the density", "program": "our DFT code", "known_error": "In our tests on over 100 crystals, our DFT code's and VASP's mean charges of an element differed by 0.01 e in the median, and by about 0.3 e at most, in perchlorates, where our DFT code's match a calculation with all the electrons."}, "notes": ["A Bader charge is not an oxidation state: in a salt it's usually smaller, and in an alloy it also counts how the atoms share the space.", "Our own script averages the atoms' charges, and gives any maximum of the density on a bond between two like atoms of a non-metal or metalloid to those atoms.", "The remaining notes are on the crystal's structure and ground state.", "The gap in r²SCAN is typically 20 to 30% too narrow, by our tests."], "values": {"mean_charges_e": {"K": 0.85, "Y": 2.24, "C": 1.75, "N": -1.65}, "mean_basin_volumes_Å3": {"K": 20.7, "Y": 13.3, "C": 7.8, "N": 19.9}}, "structure": {"cell": {"a": 9.816, "b": 8.108, "c": 6.503}, "sites": [["K", "4c", 0, 0.1172, 0.25], ["Y", "4c", 0, 0.6151, 0.25], ["C", "8d", 0.2415, 0.366, 0.0968], ["N", "8d", 0.1229, 0.4099, 0.0623], ["N", "8d", 0.1421, 0.1762, 0.6305]], "relaxed_in": "r²SCAN", "starting_structure": "a guess, made by putting other elements into another crystal's structure, and relaxing or resizing it with learned potentials"}, "ground_state": {"method": "r²SCAN", "program": "our DFT code", "energy_above_hull_meV_per_atom": 0, "magnetic_order": "none"}, "run_times": {"this_property": ["Our DFT code, r²SCAN single point with Bader charges (32 atoms, 72 k-points): 20 s on 16 vCPUs (Intel Xeon)."]}}